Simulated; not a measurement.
{"series": "The size of Hg on a site of Ge in crystals with a gap, at the charge -1", "what_changes": "the host", "about": "These values are gathered from the members' own records, and the series may have further members that aren't given here. A pair of members is compared in the methods that have both. The methods disagree on it if two put it in opposite orders, each by more than any stated margin, and it's otherwise too close to tell if one is within that margin. Signs are counted likewise. A percentage is null where the mean size is within the margin. Agreement between methods doesn't show that they're right.", "quantities": [{"quantity": "the relaxation volume with the Fermi level tied to the valence band's edge, in Å³", "methods_and_checks": ["Plane-wave PAW DFT, from supercells' stresses, with each method on its own lattice. Against measurements, and as a share of their mean size, HSE06 missed the volumes of 12 dopants in Si, Ge, GaAs and diamond by 20% on average, the pressure shifts of 16 levels in Si, Ge, GaAs and InP by 19%, and the traceless dipoles of 6 defects in Si and diamond by 26%, with every clear sign right. Most of those levels' shifts are largely the band's own. No other host was checked, and so no oxide or nitride."], "members": [{"member": "germanium", "note": "This volume may depend on the supercell."}, {"member": "rutile GeO2", "HSE06": 16.5, "DD-r²SCAN": 15.8, "r²SCAN": 16.7}]}]}